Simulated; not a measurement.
{"series": "Selective deposition: Hf(NMe₂)₄ [tetrakis(dimethylamido)hafnium] on a layer of SiH₃(nBu) [butylsilane] on each surface", "what_changes": "the surface", "about": "These values are gathered from the members' own records, and the series may have further members that aren't given here. A pair of members is compared in the methods that have both. The methods disagree on it if two put it in opposite orders, each by more than any stated margin, and it's otherwise too close to tell if one is within that margin. Signs are counted likewise. A percentage is null where the mean size is within the margin. Agreement between methods doesn't show that they're right.", "quantities": [{"quantity": "the whole precursor's adsorption energy on the full layer, in eV", "methods_and_checks": ["Plane-wave PAW DFT on slabs in the DFT code. Learned potentials proposed the structures, r²SCAN+rVV10 converged them, and any other method is a single point on those. Energies have no zero-point terms. Each member has the fastest of its searched reactions, by transition-state theory at 250 °C and 10 Pa, so the sort can change along the series. A product can fall back until its by-product leaves, or until a further step uses it up, which is assumed to take a second. An H atom that splits off an arriving molecule on a metal is assumed not to return. The layer is one packing in a small periodic cell, on an ideal slab, and a missing molecule repeats in every cell. A real layer has a range of gaps, and boundaries and dirt, and can spread aside to make room. A co-reactant can also change it, as by hydrolysing a silane's remaining ligands. So these numbers don't say whether a real film grows. No barrier in a layer has been checked against a measurement. Forty cases on layers were searched again, from another seed and with twice the effort. In r²SCAN+rVV10, 76 bound states moved by 0.06 eV on average (5% of the binding), and three were lower by 0.2 to 0.9 eV. 126 reactions' tops moved by 0.15 eV (13% of their mean distance from the gas's level): 12 were lower by 0.2 to 1.3 eV, and 14 higher by 0.2 to 1.0. So the fastest rate at 250 °C moved over a hundredfold on 17 of 75 faces. Both searches share their potentials and their rules for sites, and can miss the same path. These are calculated steps on ideal slabs, and no forecast of whether or where a film grows, even where the methods agree. A rule that we built on such steps called 22 of 50 published cases of selective deposition rightly (44%), where always saying “no selectivity” gets 25."], "members": [{"member": "bare W(110)", "r²SCAN+rVV10": -0.62, "rev-vdW-DF2": -0.54, "optB88-vdW": -0.85}]}, {"quantity": "the energy of the fastest reaction's top on the full layer, from the reactants, in eV", "methods_and_checks": ["Plane-wave PAW DFT on slabs in the DFT code. Learned potentials proposed the structures, r²SCAN+rVV10 converged them, and any other method is a single point on those. Energies have no zero-point terms. Each member has the fastest of its searched reactions, by transition-state theory at 250 °C and 10 Pa, so the sort can change along the series. A product can fall back until its by-product leaves, or until a further step uses it up, which is assumed to take a second. An H atom that splits off an arriving molecule on a metal is assumed not to return. The layer is one packing in a small periodic cell, on an ideal slab, and a missing molecule repeats in every cell. A real layer has a range of gaps, and boundaries and dirt, and can spread aside to make room. A co-reactant can also change it, as by hydrolysing a silane's remaining ligands. So these numbers don't say whether a real film grows. No barrier in a layer has been checked against a measurement. Forty cases on layers were searched again, from another seed and with twice the effort. In r²SCAN+rVV10, 76 bound states moved by 0.06 eV on average (5% of the binding), and three were lower by 0.2 to 0.9 eV. 126 reactions' tops moved by 0.15 eV (13% of their mean distance from the gas's level): 12 were lower by 0.2 to 1.3 eV, and 14 higher by 0.2 to 1.0. So the fastest rate at 250 °C moved over a hundredfold on 17 of 75 faces. Both searches share their potentials and their rules for sites, and can miss the same path. These are calculated steps on ideal slabs, and no forecast of whether or where a film grows, even where the methods agree. A rule that we built on such steps called 22 of 50 published cases of selective deposition rightly (44%), where always saying “no selectivity” gets 25."], "members": [{"member": "bare W(110)", "note": "Hf(NMe₂)₄ → C₈H₂₃HfN₄* + H*, by C–H scission. Its product has a HfC₈H₂₃N₄ with no bond to the face or the layer. Whether that would stay wasn't calculated.", "r²SCAN+rVV10": 2.03, "rev-vdW-DF2": 2.33, "optB88-vdW": 1.89}]}, {"quantity": "the whole precursor's adsorption energy on the layer with one molecule missing, in eV", "methods_and_checks": ["Plane-wave PAW DFT on slabs in the DFT code. Learned potentials proposed the structures, r²SCAN+rVV10 converged them, and any other method is a single point on those. Energies have no zero-point terms. Each member has the fastest of its searched reactions, by transition-state theory at 250 °C and 10 Pa, so the sort can change along the series. A product can fall back until its by-product leaves, or until a further step uses it up, which is assumed to take a second. An H atom that splits off an arriving molecule on a metal is assumed not to return. The layer is one packing in a small periodic cell, on an ideal slab, and a missing molecule repeats in every cell. A real layer has a range of gaps, and boundaries and dirt, and can spread aside to make room. A co-reactant can also change it, as by hydrolysing a silane's remaining ligands. So these numbers don't say whether a real film grows. No barrier in a layer has been checked against a measurement. Forty cases on layers were searched again, from another seed and with twice the effort. In r²SCAN+rVV10, 76 bound states moved by 0.06 eV on average (5% of the binding), and three were lower by 0.2 to 0.9 eV. 126 reactions' tops moved by 0.15 eV (13% of their mean distance from the gas's level): 12 were lower by 0.2 to 1.3 eV, and 14 higher by 0.2 to 1.0. So the fastest rate at 250 °C moved over a hundredfold on 17 of 75 faces. Both searches share their potentials and their rules for sites, and can miss the same path. These are calculated steps on ideal slabs, and no forecast of whether or where a film grows, even where the methods agree. A rule that we built on such steps called 22 of 50 published cases of selective deposition rightly (44%), where always saying “no selectivity” gets 25."], "members": [{"member": "bare W(110)", "r²SCAN+rVV10": -0.84, "rev-vdW-DF2": -0.73, "optB88-vdW": -1.13}]}, {"quantity": "the energy of the fastest reaction's top on the layer with one molecule missing, from the reactants, in eV", "methods_and_checks": ["Plane-wave PAW DFT on slabs in the DFT code. Learned potentials proposed the structures, r²SCAN+rVV10 converged them, and any other method is a single point on those. Energies have no zero-point terms. Each member has the fastest of its searched reactions, by transition-state theory at 250 °C and 10 Pa, so the sort can change along the series. A product can fall back until its by-product leaves, or until a further step uses it up, which is assumed to take a second. An H atom that splits off an arriving molecule on a metal is assumed not to return. The layer is one packing in a small periodic cell, on an ideal slab, and a missing molecule repeats in every cell. A real layer has a range of gaps, and boundaries and dirt, and can spread aside to make room. A co-reactant can also change it, as by hydrolysing a silane's remaining ligands. So these numbers don't say whether a real film grows. No barrier in a layer has been checked against a measurement. Forty cases on layers were searched again, from another seed and with twice the effort. In r²SCAN+rVV10, 76 bound states moved by 0.06 eV on average (5% of the binding), and three were lower by 0.2 to 0.9 eV. 126 reactions' tops moved by 0.15 eV (13% of their mean distance from the gas's level): 12 were lower by 0.2 to 1.3 eV, and 14 higher by 0.2 to 1.0. So the fastest rate at 250 °C moved over a hundredfold on 17 of 75 faces. Both searches share their potentials and their rules for sites, and can miss the same path. These are calculated steps on ideal slabs, and no forecast of whether or where a film grows, even where the methods agree. A rule that we built on such steps called 22 of 50 published cases of selective deposition rightly (44%), where always saying “no selectivity” gets 25."], "members": [{"member": "bare W(110)", "note": "Hf(NMe₂)₄ → C₈H₂₃HfN₄* + H*, by C–H scission.", "r²SCAN+rVV10": 0.71, "rev-vdW-DF2": 1.0, "optB88-vdW": 0.7}]}]}